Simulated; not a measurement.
{"material": "P-4m2 CdZnTe₂(100) [zincblende (110)] on P-4m2 AlInP₂(112) [zincblende (110)]", "family": "junctions of semiconductors and insulators", "design": {"substrate": "AlInP2", "film": "CdZnTe2", "fit": 1}, "method": "One abrupt interface between two stoichiometric slabs in vacuum, at 0 K, with the film strained to the substrate. Indices are on the axes of each space group's standard setting. Each crystal was relaxed beforehand in r²SCAN+rVV10 in VASP. The learned potential PET-MAD ranked its faces and endings, and with D3 chose the arrangement, and but for magnetic metals and some other magnets set the film's thinning and inner displacements and each slab's far face, which DFT holds as they are. r²SCAN+rVV10 in our DFT code (PAW, 480 eV, dipole correction) relaxed up to 6 Å on each side of the interface, and the same atoms of each slab alone, for up to three pairs of endings. The values are those of the pair with the highest work of separation less the cost of its two cuts, which is the potential's less what the bare slabs gain in DFT. Band edges are those of the unstrained bulk crystals in HSE06, plus any spin–orbit shift from r²SCAN in VASP, lined up by the atoms' potentials in each slab's middle, and followed to the interface along any field there.", "check_against_measurements": {"summary": "The valence offsets were compared with published measurements on 103 pairs, whatever face was measured, and the conduction offsets on 40, many of them derived from measured gaps. They were 0.91 and 0.93 eV off (root mean square). Half of the valence offsets were within 0.38 eV, but 19 missed by over 1 eV, and the worst by 3.9 eV. Sorted afterwards, those with a face that is said to be made neutral by a partly filled plane, or with a warning of a field, did no better than predicting no change, and those with a gap of over 6 eV were about 1.2 eV off. The work and the dipole are unchecked. About a fifth of the library was added after this comparison: most of its magnets, ordered alloys and semimetals, every crystal of over 24 atoms, and those with Pr, Nd or a noble gas.", "properties": {"valence offset": {"bar": "missed, with a mean error in a change of 0.92 eV, against a bar of 0.35 and 1.76 for predicting no change", "least_change_taken_as_resolved": "0.95 eV"}, "conduction offset": {"bar": "missed, with a mean error in a change of 0.70 eV, against a bar of 0.35 and 1.42 for predicting no change", "least_change_taken_as_resolved": "0.95 eV"}}}, "warnings": ["Under this face, CdZnTe₂'s ordered cell has planes with unlike shares of Cd and Zn, where a random alloy's are alike. So its bare levels and the values belong to this ordering and ending, and needn't be the alloy's.", "AlInP₂ is a small ordered cell, which stands for a crystal whose mixed atoms are usually disordered. Its gap and band edges may differ from a random one's by a few tenths of an eV.", "CdZnTe₂ is a small ordered cell, which stands for a crystal whose mixed atoms are usually disordered. Its gap and band edges may differ from a random one's by a few tenths of an eV.", "Nothing tests how far the two crystals would react in time, or whether this interface could be grown. Other faces, endings or oxygen contents can give very different values."], "substrate": {"formula": "AlInP2", "space_group": "P-4m2", "lattice_lengths_A": [4.0, 4.0, 5.688], "face": "(112)", "cells_in_the_ending": 1, "outer_planes_before_relaxing": "AlInP₂, AlInP₂ at 2.1 Å", "on_the_relaxed_bare_face": "each element's outermost atom lies at a depth of 0.0 Å for P, 0.7 Å for In and 0.7 Å for Al", "hse06_gap_eV": 2.19, "r2scan_rvv10_gap_without_spin_orbit_coupling_eV": 1.84, "spin_orbit_coupling_included": true, "bare_ionisation_energy_eV": 5.84, "bare_electron_affinity_eV": 3.65}, "film": {"formula": "CdZnTe2", "space_group": "P-4m2", "lattice_lengths_A": [4.431, 4.431, 6.381], "face": "(100)", "cells_in_the_ending": 1, "outer_planes_before_relaxing": "ZnTe, CdTe at 2.2 Å", "on_the_relaxed_bare_face": "each element's outermost atom lies at a depth of 0.0 Å for Te, 0.7 Å for Zn and 2.2 Å for Cd", "note": "The lattice lengths are the unstrained crystal's, and the bare levels the strained film's.", "hse06_gap_eV": 1.53, "r2scan_rvv10_gap_without_spin_orbit_coupling_eV": 1.36, "spin_orbit_coupling_included": true, "bare_ionisation_energy_eV": 5.45, "bare_electron_affinity_eV": 3.92}, "fit": "3 cells of CdZnTe₂(100) on 2 of AlInP₂(112), with [011] along [11-1], in 90.7 Å² and 132 atoms; the film is strained by +4.3% and +2.5% in the plane and −2.2% along its normal", "values": {"valence_offset_eV": 0.4, "conduction_offset_eV": -0.26, "work_of_separation_J_per_m2": 0.59, "shortest_distance_across_A": 2.36, "interface_dipole_eV": 0.01, "alignment": "straddling (type I), with the lower conduction edge in CdZnTe₂ and the higher valence edge in CdZnTe₂"}, "standard_errors": {}, "definitions": {"valence_offset_eV": "The film's valence edge less the substrate's.", "conduction_offset_eV": "The film's conduction edge less the substrate's.", "work_of_separation_J_per_m2": "The energy to part the interface into two relaxed slabs, with the film still strained.", "shortest_distance_across_A": "The shortest distance between an atom of the substrate and one of the film.", "interface_dipole_eV": "How far joining raises the film's levels against the substrate's, from where a common vacuum level puts them."}, "search": ["the learned potential PET-MAD, with D3's dispersion, relaxed 64 placings of 2 pairs of endings, and has a work of separation of 0.60 J/m² for this one", "AlInP₂ ends, before relaxing and in one cell of its face, in AlInP₂, AlInP₂ at 2.1 Å", "CdZnTe₂ ends, before relaxing and in one cell of its face, in ZnTe, CdTe at 2.2 Å", "AlInP₂'s indices are on its ordered cell's axes, and its (112) is the (110) face of its parent zincblende", "CdZnTe₂'s indices are on its ordered cell's axes, and its (100) is the (110) face of its parent zincblende"], "other_endings": ["in the same DFT with CdZnTe₂ ending in CdTe, ZnTe at 2.2 Å, which ranks 0.07 J/m² behind: valence offset +0.33 eV, conduction offset −0.33 eV, dipole −0.17 eV and work of separation 0.51 J/m², with a bare ionisation energy of 5.34 eV for CdZnTe₂ and Te–P nearest across (its joined cell's furthest atom, of Al, moved 0.76 Å)"], "bonding": "shortest distance across 2.36 Å (Zn–P, the film's atom first); contacts within 1.17 times their covalent radii and 0.7 Å of both atoms' shortest: Zn–P 3.3 per nm² at 2.36–2.51 Å, Te–P 1.1 per nm² at 2.50 Å, Zn–In 1.1 per nm² at 2.57 Å, Te–Al 1.1 per nm² at 2.68 Å, Te–In 1.1 per nm² at 2.74 Å", "structure": {"cell_A": [[0.0, 8.022, 0.0], [-11.313, 0.0, 0.0], [0.0, 0.0, 51.2]], "symbols": "P In Al P P In Al P P In Al P P In Al P P In Al P P In Al P P In Al P P In Al P P In Al P P In Al P P In Al P P In Al P P In Al P P In Al P P In Al P P In Al P P In Al P P In Al P Cd Te Zn Te Cd Te Zn Te Cd Te Zn Te Cd Te Zn Te Cd Te Zn Te Cd Te Zn Te Cd Te Zn Te Cd Te Zn Te Cd Te Zn Te Cd Te Zn Te Cd Te Zn Te Cd Te Zn Te Cd Te Zn Te Cd Te Zn Te Cd Te Zn Te", "substrate_atoms": 72, "positions_from_the_learned_potential_A": [[-1.48, 5.84, 6.61], [-6.05, 7.99, 7.28], [-0.42, 3.91, 7.33], [-1.68, 2.04, 6.77], [-4.26, 3.85, 8.81], [-2.83, 5.94, 8.78], [-2.84, 1.95, 8.83], [-4.23, 0.02, 9.0], [-1.43, 1.86, 10.78], [-5.68, 3.96, 10.92], [-5.67, 7.96, 10.92], [-1.46, 6.05, 10.95], [-4.24, 7.88, 12.81], [-2.83, 1.95, 12.9], [-2.83, 5.96, 12.9], [-4.24, 4.05, 12.99], [-1.41, 5.88, 14.81], [-5.66, 7.98, 14.9], [-5.66, 3.97, 14.9], [-1.41, 2.05, 14.99], [-4.24, 3.89, 16.82], [-2.83, 5.98, 16.91], [-2.83, 1.97, 16.91], [-4.24, 0.06, 17.0], [-1.45, 1.85, 18.84], [-5.65, 3.98, 18.87], [-5.67, 7.99, 18.91], [-1.4, 6.09, 19.01], [-4.33, 7.87, 20.9], [-2.88, 1.9, 20.96], [-2.74, 6.11, 20.98], [-4.07, 4.13, 20.9], [-1.47, 6.1, 22.99], [-5.84, 7.81, 22.95], [-5.92, 4.01, 22.23], [-1.2, 2.03, 22.83], [-7.13, 5.84, 6.61], [-0.39, 7.99, 7.28], [-6.08, 3.91, 7.33], [-7.33, 2.04, 6.77], [-9.92, 3.85, 8.81], [-8.49, 5.94, 8.78], [-8.5, 1.95, 8.83], [-9.89, 0.02, 9.0], [-7.09, 1.86, 10.78], [-0.03, 3.96, 10.92], [-0.02, 7.96, 10.92], [-7.11, 6.05, 10.95], [-9.9, 7.88, 12.81], [-8.48, 1.95, 12.9], [-8.48, 5.96, 12.9], [-9.9, 4.05, 12.99], [-7.07, 5.88, 14.81], [-0.0, 7.98, 14.9], [-0.0, 3.97, 14.9], [-7.07, 2.05, 14.99], [-9.9, 3.89, 16.82], [-8.48, 5.98, 16.91], [-8.48, 1.97, 16.91], [-9.9, 0.06, 17.0], [-7.08, 1.9, 18.84], [-0.05, 3.95, 18.89], [-11.31, 7.99, 18.91], [-7.06, 6.06, 18.99], [-9.86, 7.86, 20.78], [-8.51, 1.97, 20.96], [-8.56, 5.9, 20.84], [-10.0, 4.04, 21.0], [-7.33, 5.71, 22.83], [-10.87, 7.93, 23.1], [-0.14, 4.15, 22.9], [-6.94, 2.1, 23.0], [-6.97, 0.69, 43.91], [-5.88, 3.16, 44.59], [-6.68, 4.3, 42.37], [-5.64, 6.82, 42.35], [-6.69, 0.31, 40.17], [-5.79, 3.04, 40.17], [-6.68, 4.31, 38.0], [-5.63, 6.83, 38.0], [-6.69, 0.31, 35.83], [-5.79, 3.04, 35.84], [-6.68, 4.31, 33.67], [-5.63, 6.83, 33.67], [-6.69, 0.31, 31.5], [-5.79, 3.04, 31.5], [-6.67, 4.3, 29.3], [-5.61, 6.84, 29.37], [-6.43, 0.48, 27.21], [-6.01, 3.25, 26.92], [-7.52, 3.85, 24.55], [-5.09, 6.83, 25.39], [-10.74, 6.04, 43.91], [-9.65, 0.49, 44.59], [-10.45, 1.63, 42.37], [-9.41, 4.15, 42.35], [-10.46, 5.66, 40.17], [-9.56, 0.36, 40.17], [-10.45, 1.63, 38.0], [-9.4, 4.15, 38.0], [-10.46, 5.66, 35.83], [-9.56, 0.36, 35.84], [-10.45, 1.63, 33.67], [-9.4, 4.15, 33.67], [-10.46, 5.66, 31.5], [-9.56, 0.36, 31.5], [-10.49, 1.6, 29.36], [-9.37, 4.06, 29.42], [-10.42, 5.61, 27.36], [-9.33, 0.19, 27.42], [-10.48, 1.16, 25.33], [-10.04, 3.82, 25.14], [-3.2, 3.37, 43.91], [-2.11, 5.84, 44.59], [-2.91, 6.97, 42.37], [-1.87, 1.48, 42.35], [-2.92, 2.98, 40.17], [-2.02, 5.71, 40.17], [-2.91, 6.98, 38.0], [-1.86, 1.48, 38.0], [-2.92, 2.98, 35.83], [-2.02, 5.71, 35.84], [-2.91, 6.98, 33.67], [-1.86, 1.48, 33.67], [-2.92, 2.98, 31.5], [-2.02, 5.71, 31.5], [-2.93, 7.04, 29.39], [-1.92, 1.55, 29.21], [-3.16, 3.23, 27.16], [-1.9, 5.75, 27.3], [-2.52, 6.87, 24.97], [-1.92, 1.5, 25.18]], "relaxed_positions_A": [[-1.48, 5.84, 6.61], [-6.05, 7.99, 7.28], [-0.42, 3.91, 7.33], [-1.68, 2.04, 6.77], [-4.26, 3.85, 8.81], [-2.83, 5.94, 8.78], [-2.84, 1.95, 8.83], [-4.23, 0.02, 9.0], [-1.43, 1.86, 10.78], [-5.68, 3.96, 10.92], [-5.67, 7.96, 10.92], [-1.46, 6.05, 10.95], [-4.24, 7.88, 12.81], [-2.83, 1.95, 12.9], [-2.83, 5.96, 12.9], [-4.24, 4.05, 12.99], [-1.41, 5.88, 14.81], [-5.66, 7.98, 14.9], [-5.66, 3.97, 14.9], [-1.41, 2.05, 14.99], [-4.24, 3.89, 16.82], [-2.83, 5.98, 16.91], [-2.83, 1.97, 16.91], [-4.24, 0.06, 17.0], [-1.46, 1.85, 18.84], [-5.65, 3.98, 18.87], [-5.67, 7.99, 18.92], [-1.4, 6.09, 19.01], [-4.33, 7.88, 20.9], [-2.88, 1.91, 20.96], [-2.73, 6.12, 20.98], [-4.06, 4.13, 20.89], [-1.47, 6.1, 23.0], [-5.84, 7.82, 22.96], [-5.9, 4.02, 22.22], [-1.21, 2.03, 22.85], [-7.13, 5.84, 6.61], [-0.39, 7.99, 7.28], [-6.08, 3.91, 7.33], [-7.33, 2.04, 6.77], [-9.92, 3.85, 8.81], [-8.49, 5.94, 8.78], [-8.5, 1.95, 8.83], [-9.89, 0.02, 9.0], [-7.09, 1.86, 10.78], [-0.03, 3.96, 10.92], [-0.02, 7.96, 10.92], [-7.11, 6.05, 10.95], [-9.9, 7.88, 12.81], [-8.48, 1.95, 12.9], [-8.48, 5.96, 12.9], [-9.9, 4.05, 12.99], [-7.07, 5.88, 14.81], [0.0, 7.98, 14.9], [0.0, 3.97, 14.9], [-7.07, 2.05, 14.99], [-9.9, 3.89, 16.82], [-8.48, 5.98, 16.91], [-8.48, 1.97, 16.91], [-9.9, 0.06, 17.0], [-7.09, 1.9, 18.86], [-0.05, 3.95, 18.89], [-11.3, 8.0, 18.91], [-7.07, 6.06, 18.99], [-9.86, 7.86, 20.78], [-8.51, 1.97, 20.98], [-8.56, 5.9, 20.85], [-10.0, 4.04, 21.01], [-7.32, 5.72, 22.84], [-10.9, 7.93, 23.09], [-0.13, 4.15, 22.92], [-6.93, 2.11, 23.01], [-6.97, 0.7, 43.92], [-5.88, 3.17, 44.61], [-6.68, 4.31, 42.39], [-5.64, 6.83, 42.37], [-6.69, 0.32, 40.18], [-5.79, 3.04, 40.18], [-6.68, 4.31, 38.02], [-5.63, 6.83, 38.02], [-6.69, 0.32, 35.85], [-5.79, 3.04, 35.85], [-6.68, 4.31, 33.68], [-5.63, 6.83, 33.68], [-6.69, 0.32, 31.51], [-5.79, 3.04, 31.52], [-6.67, 4.31, 29.31], [-5.61, 6.84, 29.39], [-6.41, 0.49, 27.23], [-6.01, 3.26, 26.93], [-7.56, 3.87, 24.53], [-5.09, 6.83, 25.4], [-10.74, 6.05, 43.92], [-9.65, 0.49, 44.61], [-10.45, 1.63, 42.39], [-9.41, 4.16, 42.37], [-10.46, 5.66, 40.18], [-9.56, 0.37, 40.18], [-10.45, 1.64, 38.02], [-9.4, 4.16, 38.02], [-10.46, 5.66, 35.85], [-9.56, 0.37, 35.85], [-10.45, 1.64, 33.68], [-9.4, 4.16, 33.68], [-10.46, 5.66, 31.51], [-9.56, 0.37, 31.52], [-10.5, 1.61, 29.36], [-9.37, 4.07, 29.43], [-10.41, 5.62, 27.37], [-9.32, 0.19, 27.45], [-10.44, 1.11, 25.31], [-10.05, 3.8, 25.18], [-3.19, 3.37, 43.92], [-2.11, 5.84, 44.61], [-2.91, 6.98, 42.39], [-1.87, 1.48, 42.37], [-2.92, 2.99, 40.18], [-2.02, 5.72, 40.18], [-2.91, 6.99, 38.02], [-1.86, 1.49, 38.02], [-2.92, 2.99, 35.85], [-2.02, 5.72, 35.85], [-2.91, 6.99, 33.68], [-1.86, 1.49, 33.68], [-2.92, 2.99, 31.51], [-2.02, 5.72, 31.52], [-2.93, 7.05, 29.39], [-1.93, 1.56, 29.22], [-3.16, 3.23, 27.15], [-1.9, 5.75, 27.32], [-2.52, 6.85, 24.97], [-1.94, 1.5, 25.18]], "largest_force_eV_per_A": 0.022}, "run_times": ["structure search with the learned potential PET-MAD and D3 (132 atoms): 309 s on 16 vCPUs (Intel Xeon).", "r²SCAN+rVV10 potentials and edges of a bulk crystal in our DFT code, 2 runs (4 atoms): 5 s each on 16 vCPUs (AMD EPYC).", "HSE06 band edges of a bulk crystal in our DFT code, 2 runs (4 atoms): 7 to 8 s each on 16 vCPUs (AMD EPYC).", "r²SCAN+rVV10 relaxation of a slab in our DFT code, 5 runs (60 to 132 atoms): 34 to 262 s each on 16 vCPUs (AMD EPYC, Intel Xeon).", "r²SCAN+rVV10 single point of a slab in our DFT code, 5 runs (60 to 132 atoms): 36 to 181 s each on 16 vCPUs (AMD EPYC)."]}